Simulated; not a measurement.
{"formula": "Ra2ZnReO6", "space_group": "Fm-3m", "property": "a calculation that gave no result", "of": {"calculation": "magnetocrystalline anisotropy", "settings": {"functional": "r2SCAN", "self-consistent": false}}, "method": {"name": "magnetocrystalline anisotropy, for the crystal as relaxed in r²SCAN", "program": "dft"}, "notes": ["The remaining notes are on the crystal's structure and ground state.", "Nearly all the compounds of Ra from which the hull is built are copies of like elements' compounds, so a missing competing phase is likelier than usual.", "Without a U, r²SCAN can turn an insulating oxide or halide with moments into a metal.", "The magnetic orders were compared without spin–orbit coupling, which is strong on Re, and can change which is lowest.", "r²SCAN can give a metal moments that are too large, or that the real one lacks, and can choose the wrong order."], "caution": "The crystal's structure or ground state is in some doubt; see the notes after the results.", "structure": {"cell": {"a": 8.221}, "sites": [["Ra", "8c", 0.25, 0.25, 0.25], ["Zn", "4a", 0, 0, 0], ["Re", "4b", 0.5, 0.5, 0.5], ["O", "24e", 0.2645, 0, 0]], "relaxed_in": "r²SCAN", "starting_structure": "a guess, made by putting other elements into another crystal's structure, with its cell estimated from like compounds, by learned potentials and a fit to DFT's volumes"}, "ground_state": {"method": "r²SCAN", "program": "dft", "energy_above_hull_meV_per_atom": 23, "magnetic_order": "ferromagnetic"}, "notes_on_the_results": {"notes": ["No orbital moments are given, since the spins' response to spin–orbit coupling could not be solved. By its cubic symmetry the crystal has no anisotropy of second order.", "The remaining notes are on the crystal's structure and ground state.", "The Re ions lie on a symmetry axis and, by a rough count from the net moment, may have their d level partly filled. Uniform strains that split it led to no clearly lower state, but no run started from a Jahn–Teller distortion that alternates from ion to ion. So r²SCAN could have missed a gap that needs such a distortion, or an order of the orbitals or charges."]}, "run_times": {"this_calculation": ["r²SCAN single point with force-theorem magnetic anisotropy, stopped by an error (10 atoms, 7×7×7 k-mesh, spin-polarised): 17 s on 16 vCPUs (Intel Xeon)."]}}